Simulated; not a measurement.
{"property": "wetting of a surface by a metal: the energies of its first pseudomorphic layers", "metal": "Au", "substrate": "Ta(110)", "series": ["Whole layers on Ta(110), by the metal", "Whole layers of Au, by the substrate"], "slab": "The slab was cut from the bulk crystal, and its lowest 2 atoms are held. Its cell has 8 atoms.", "method": "Plane-wave PAW DFT, with a dipole correction, a 17×15 k-mesh and 0.15 eV of Gaussian smearing, from which the energies are extrapolated to none. r²SCAN+rVV10 (cutoff 450 eV) chose the structures. PBEsol (420 eV), rev-vdW-DF2 (420 eV) and RPBE (420 eV) relaxed those again wherever they give a value, with no wider search. Each of these has its own lattice constant. In the DFT code each final energy had a search for lower electronic states with collinear spins, which doesn't try every magnetic order. There is no spin–orbit, zero-point or thermal term, and no vibrations were calculated. The free atom is in each method's lowest state, which needn't be the real atom's.", "search": "Each layer has one atom in the face's smallest cell. It was relaxed from each deep hollow of the best stack so far. Each method then relaxed the best again from a shifted start with no symmetry, while the other places may be saddles. The buried layer began as the first, with its atom and the substrate's top one swapped. The face's smallest cell allows nothing with a longer period, such as a slightly denser or looser layer, a dislocation, a ripple, or an alloy or antiferromagnetic order within a layer, any of which could lie lower. The clean face is unreconstructed too, which favours wetting where the real one reconstructs.", "definitions": "A layer's energy is the best stack's with it less the best without it, for each atom, over the unstrained bulk metal. If the first is negative, a whole layer is lower than large islands on this bare surface, so the metal wets it in equilibrium. If it's positive, this pseudomorphic layer alone doesn't wet.", "known_errors": "This method missed our own mark against measurements. In r²SCAN+rVV10 the first layer's sign gave the observed growth in 29 of 35 pairs, and wrongly said 'wets' in 1 and 'does not wet' in 5, while guessing that metals alone are wetted gets 29. Most of the latter misses are cobalt's. Real growth needn't be in equilibrium, and no nitride or carbide was among those pairs. On twelve of their own faces, metals' layers, which should be zero, were within 0.04 eV of it (about 1% of their cohesive energies). The smallest cell can hold a layer that isn't stable. Growing a stack layer by layer can miss a lower one. ", "layers'_energies_over_the_bulk_metal_eV": {"layer 1": {"r²SCAN+rVV10": -0.81, "PBEsol": -0.8, "rev-vdW-DF2": -0.79, "RPBE": -0.85}, "layer 2": {"r²SCAN+rVV10": -0.18, "PBEsol": -0.15, "rev-vdW-DF2": -0.16, "RPBE": -0.17}, "layer 3": {"r²SCAN+rVV10": 0.08, "PBEsol": 0.08, "rev-vdW-DF2": 0.07, "RPBE": 0.07}}, "agreement_on_the_sign": {"layer 1": "all 4 methods agree", "layer 2": "all 4 methods agree", "layer 3": "all 4 methods agree"}, "first_layer's_change_of_the_surface_energy_J_per_m2": {"r²SCAN+rVV10": -1.69, "PBEsol": -1.68, "rev-vdW-DF2": -1.65, "RPBE": -1.73}, "first_layer's_binding_against_free_atoms_eV": {"r²SCAN+rVV10": 4.63, "PBEsol": 4.53, "rev-vdW-DF2": 4.16, "RPBE": 3.31}, "first_layer_buried_under_the_substrate's_top_layer_over_lying_on_it_eV": {"r²SCAN+rVV10": 1.13, "PBEsol": 1.07, "rev-vdW-DF2": 1.09, "RPBE": 1.19}, "free_atom's_unpaired_electrons": {"r²SCAN+rVV10": 1.0, "PBEsol": 1.0, "rev-vdW-DF2": 1.0, "RPBE": 1.0}, "bulk_metal_cohesive_energy_eV": {"r²SCAN+rVV10": 3.82, "PBEsol": 3.73, "rev-vdW-DF2": 3.37, "RPBE": 2.46}, "in_r²SCAN+rVV10": {"surface_cell_ang": [[2.853, 0.0], [1.902, 2.69]], "bulk_metal": "fcc, with a = 4.101 Å", "principal_strains_of_the_layers_percent": {"against its own fcc (111)": [13.6, -7.2], "against bcc (110) at the same volume per atom": [1.2, 1.2]}, "clean_slab": {"work_function_eV": 4.94}, "with 1 layer": {"neighbours_beneath_from_the_first_layer_up": ["1 Ta at 2.78 Å, 1 Ta at 2.79 Å and 1 Ta at 2.99 Å"], "bader_charges_from_the_first_layer_up_e": [-0.47], "Hirshfeld_moments_from_the_first_layer_up_muB": [0.0], "top_layer's_d_band_centre_within_-10_to_8_eV_of_the_Fermi_level_eV": -4.52, "work_function_eV": 4.33, "atoms_ang": ["Ta 0.000 0.000 2.000", "Ta 0.951 1.345 4.329", "Ta -0.002 0.000 6.643", "Ta 0.947 1.345 8.978", "Ta -0.006 0.000 11.301", "Ta 0.940 1.346 13.644", "Ta -0.009 -0.001 15.964", "Ta 0.942 1.342 18.238", "Au 2.156 2.500 20.460"]}, "with 2 layers": {"neighbours_beneath_from_the_first_layer_up": ["2 Ta at 2.80 Å and 1 Ta at 2.95 Å", "2 Au at 2.89 Å and 1 Au at 2.92 Å"], "top_layer's_other_places_over_this_one_eV": {"2 Au at 2.88 Å and 1 Au at 2.97 Å, and straight above Ta at a depth of 9.16 Å": 0.02}, "bader_charges_from_the_first_layer_up_e": [-0.41, -0.08], "Hirshfeld_moments_from_the_first_layer_up_muB": [0.0, 0.0], "top_layer's_d_band_centre_within_-10_to_8_eV_of_the_Fermi_level_eV": -3.67, "work_function_eV": 4.9, "atoms_ang": ["Ta 0.000 0.000 2.000", "Ta 0.951 1.345 4.329", "Ta 0.000 0.000 6.642", "Ta 0.950 1.346 8.978", "Ta -0.001 0.001 11.305", "Ta 0.953 1.343 13.641", "Ta 0.012 -0.008 15.962", "Ta 0.972 1.333 18.261", "Au 2.250 2.447 20.488", "Au 3.651 3.475 22.800"]}, "with 3 layers": {"neighbours_beneath_from_the_first_layer_up": ["2 Ta at 2.79 Å and 1 Ta at 3.02 Å", "3 Au at 2.90 Å", "2 Au at 2.88 Å and 1 Au at 2.92 Å"], "top_layer's_other_places_over_this_one_eV": {"2 Au at 2.87 Å and 1 Au at 2.98 Å, and straight above Au at a depth of 4.63 Å": 0.01}, "bader_charges_from_the_first_layer_up_e": [-0.43, -0.02, -0.04], "Hirshfeld_moments_from_the_first_layer_up_muB": [0.0, 0.0, 0.0], "top_layer's_d_band_centre_within_-10_to_8_eV_of_the_Fermi_level_eV": -3.5, "work_function_eV": 5.24, "atoms_ang": ["Ta 0.000 0.000 2.000", "Ta 0.951 1.345 4.329", "Ta -0.004 0.002 6.643", "Ta 0.943 1.348 8.979", "Ta -0.013 0.005 11.306", "Ta 0.936 1.350 13.643", "Ta -0.009 0.000 15.966", "Ta 0.950 1.338 18.254", "Au 2.145 2.509 20.486", "Au 3.571 3.516 22.803", "Au 4.953 4.556 25.106"]}, "with the buried layer": {"top_atoms_ang": ["Ta 0.952 1.346 13.638", "Ta 0.002 0.001 15.908", "Au 1.006 1.309 18.228", "Ta 2.368 2.363 20.519"]}}, "run_times": ["r²SCAN+rVV10 relaxation of a bulk metal in the DFT code, 2 runs (1 atoms): 8 to 12 s each on 8 vCPUs (AMD EPYC).", "r²SCAN+rVV10 relaxation of a clean slab (8 atoms): 150 s on 16 vCPUs (AMD EPYC).", "r²SCAN+rVV10 relaxation of whole layers, with the search for lower states, in the DFT code, 13 runs (9 to 11 atoms): 254 to 625 s each on 8 vCPUs (AMD EPYC).", "r²SCAN+rVV10 relaxation of whole layers from a shifted start, with no symmetry, in the DFT code, 4 runs (9 to 11 atoms): 65 to 219 s each on 8 vCPUs (AMD EPYC).", "PBEsol relaxation of a bulk metal in the DFT code, 2 runs (1 atoms): 7 to 8 s each on 8 vCPUs (AMD EPYC).", "PBEsol relaxation of a clean slab (8 atoms): 16 s on 16 vCPUs (AMD EPYC).", "PBEsol relaxation of whole layers, with the search for lower states, in the DFT code, 4 runs (9 to 11 atoms): 133 to 248 s each on 8 vCPUs (AMD EPYC).", "PBEsol relaxation of whole layers from a shifted start, with no symmetry, in the DFT code, 4 runs (9 to 11 atoms): 68 to 205 s each on 8 vCPUs (AMD EPYC, Intel Xeon).", "rev-vdW-DF2 relaxation of a bulk metal in the DFT code, 2 runs (1 atoms): 7 to 11 s each on 8 vCPUs (AMD EPYC).", "rev-vdW-DF2 relaxation of a clean slab (8 atoms): 24 s on 16 vCPUs (AMD EPYC).", "rev-vdW-DF2 relaxation of whole layers, with the search for lower states, in the DFT code, 4 runs (9 to 11 atoms): 176 to 293 s each on 8 vCPUs (AMD EPYC).", "rev-vdW-DF2 relaxation of whole layers from a shifted start, with no symmetry, in the DFT code, 4 runs (9 to 11 atoms): 55 to 165 s each on 8 vCPUs (AMD EPYC).", "RPBE relaxation of a bulk metal in the DFT code, 2 runs (1 atoms): 7 to 9 s each on 8 vCPUs (AMD EPYC).", "RPBE relaxation of a clean slab (8 atoms): 25 s on 16 vCPUs (AMD EPYC).", "RPBE relaxation of whole layers, with the search for lower states, in the DFT code, 4 runs (9 to 11 atoms): 158 to 342 s each on 8 vCPUs (AMD EPYC, Intel Xeon).", "RPBE relaxation of whole layers from a shifted start, with no symmetry, in the DFT code, 4 runs (9 to 11 atoms): 67 to 292 s each on 8 vCPUs (AMD EPYC).", "r²SCAN+rVV10 single point of a clean slab, with the search for lower states, in the DFT code (8 atoms): 138 s on 16 vCPUs (AMD EPYC).", "r²SCAN+rVV10 states of a free atom in the DFT code (1 atoms): 21 s on 8 vCPUs (AMD EPYC).", "PBEsol single point of a clean slab, with the search for lower states, in the DFT code (8 atoms): 59 s on 16 vCPUs (AMD EPYC).", "PBEsol states of a free atom in the DFT code (1 atoms): 10 s on 8 vCPUs (AMD EPYC).", "rev-vdW-DF2 single point of a clean slab, with the search for lower states, in the DFT code (8 atoms): 64 s on 16 vCPUs (AMD EPYC).", "rev-vdW-DF2 states of a free atom in the DFT code (1 atoms): 17 s on 8 vCPUs (AMD EPYC).", "RPBE single point of a clean slab, with the search for lower states, in the DFT code (8 atoms): 56 s on 16 vCPUs (AMD EPYC).", "RPBE states of a free atom in the DFT code (1 atoms): 9 s on 8 vCPUs (AMD EPYC)."]}